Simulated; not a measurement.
{"reaction": "PtH2(MeCp)(CH3) + BH3 → PtH3(MeCp) + BH2CH3", "what": "Exchange of ligands in the gas: CH3 on Pt changes places with H on the B of BH3.", "abbreviations": {"MeCp": "methylcyclopentadienyl, C6H7"}, "about": "One reaction of two uncharged molecules in the gas. The first is a precursor for atomic layer or chemical vapour deposition, a fragment of one or the product of its earlier exchanges, and the other a co-reactant, etchant, by-product or radical that it may meet. Such reactions run where doses overlap, and are only analogues of those on a surface. The reaction was listed by rule, so the same pair may react faster in another way, and its molecules may never have been made. Each is taken as a monomer, though some, such as BH3 and many of Al's, dimerise. Formulas show which atoms are joined, and no multiple bonds.", "method": {"program": "PySCF 2.15.1, in Gaussian basis sets with density fitting. Elements beyond Kr have scalar-relativistic core potentials, and lighter ones no relativity.", "search": "The learned potential OrbMol-v2 searched each molecule's shapes, conformers and spins. It sought the path from random guesses with the bonds half made, and by drawing the free molecules together, and followed each saddle down on both sides. Isomers of one complex are taken to interconvert freely.", "structures": "The lowest few forms of each molecule and the lowest path's saddles were relaxed in ωB97X-D3(BJ), in def2-TZVP with def2-SVP on C and H. So were that path's intermediates, and the reactants' complex and the deepest one where the potential binds them by over 34 kJ/mol, in one whole spin. That functional also gave the harmonic vibrations (by finite differences), the dipoles, the Mayer bond orders and the Hirshfeld charges, whose free atoms are spherical, spin-restricted Hartree–Fock ones.", "energies": "Single points on those structures in def2-TZVPD, with no counterpoise correction. ωB97M-V is the main method, and each molecule has the spin that is lowest in it. Open shells are unrestricted, and so is a singlet saddle, pair's complex or molecule with a partly filled d shell, where ωB97X-D3(BJ) finds that lower. Those states were tested for stability only in that functional, from which the others start. The d⁰ molecules of Cr, Ru and Os were tested too, unless a doubt says otherwise, but are taken as open shells only where all four functionals prefer that by 8 kJ/mol or more, since exact exchange favours it. Other singlet molecules are restricted and untested. r²SCAN has no exact exchange, and usually puts barriers too low. Spin–orbit coupling is left out, but for the levels of free O, OH and halogen atoms, which are from separate first-order PBE0 runs in our DFT code.", "CCSD(T)": "On restricted Hartree–Fock orbitals with a frozen core, in def2-TZVPP, plus MP2's change on going to def2-QZVPP. It isn't extrapolated to a complete basis. Transition metals' outer s and p shells, and the d shells of Ga to Br and In to I, are correlated in these valence bases with no counterpoise correction, which overbinds their saddles and complexes (by up to 26 kJ/mol, or 39%, in a few tests in MP2).", "thermal_terms": "Ideal gases at 1 bar, of rigid rotors with unscaled harmonic vibrations, each in one conformer. The entropy of modes under about 100 cm⁻¹ is damped by Grimme's formula. All the methods share these terms.", "rates": "Transition-state theory from the free reactants over each saddle, with Eckart's tunnelling. That is in series with their meeting, as hard spheres 5 Å across, and with the products' parting, by detailed balance with such a meeting (or for a single product, with its falling apart at kT/h). They're forward rates, in the limit of high pressure, with any complex in a steady state. An error of 10 kJ/mol changes one eightfold at 300 °C. The shared entropies' error can be tenfold too, and isn't in the spread."}, "known_errors": ["Against measurements on small molecules, ωB97M-V missed three of our five marks. Its reaction enthalpies are off by 7 kJ/mol on average (8%) in 27 cases with no transition metal, which passed, and by 20 (24%) in 14 with one, which missed. Its 16 rates of abstraction are off threefold on average, which passed. Its 12 other rates are off twentyfold, and their changes between like cases by 106%, which missed. The worst are its only two of transition metals: Ti(NMe2)4 with NH3 is ten million times too slow, for no known reason, and Fe(CO)4 with H2, which changes spin, 20,000 times too fast. Its 20 activation energies are off by 7 kJ/mol (42%), which missed. In that order CCSD(T), which lacks that Ti case, is off by 6%, 16%, elevenfold, eightfold and 21%. Four more cases have no calculated rate. Nearly all the rates are of silanes and germanes, and none is of Mo, W, Ru, Rh or Ir, nor of an exchange between centres, a silylation, an addition to an oxo or a transfer of O.", "In 47 random cases with a rate, most of them small, a separate search from other random starts gave one over ten times higher in 1 (2%), by 300,000 times, and over ten times lower in 2.", "DFT refines only the potential's lowest saddle for a stage, unless that fails. "], "molecules": {"PtH2(MeCp)(CH3)": {"spin": "singlet", "reacting_bonds": ["Pt–C 2.06 Å, order 0.91"], "charges_e": ["Pt +0.34"], "dipole_D": 2.11, "symmetry_number": 1}, "BH3": {"spin": "singlet", "reacting_bonds": ["B–H 1.20 Å, order 0.98"], "charges_e": ["B +0.18"], "dipole_D": 0.0, "symmetry_number": 6}, "PtH3(MeCp)": {"spin": "singlet", "reacting_bonds": ["Pt–H 1.55 Å, order 0.88"], "charges_e": ["Pt +0.25"], "dipole_D": 2.4, "symmetry_number": 1}, "BH2CH3": {"spin": "singlet", "reacting_bonds": ["B–C 1.56 Å, order 1.16"], "charges_e": ["B +0.18"], "dipole_D": 0.71, "symmetry_number": 1}}, "reaction_enthalpy_at_298_K_kJ_mol": {"ωB97M-V": -81.3, "PW6B95-D3(BJ)": -78.6, "PBE0-D3(BJ)": -82.5, "r²SCAN-D4": -81.8, "CCSD(T)": -72.7, "range": "9.8 kJ/mol, 12% of their mean size", "signs": "agree"}, "of_which_zero_point_kJ_mol": 1.3, "reaction_entropy_at_298_K_J_mol_K": 25.9, "ωB97M-V_reaction_free_energy_at_1_bar_kJ_mol": {"100 °C": -91.2, "200 °C": -94.1, "300 °C": -97.1, "400 °C": -100.2}, "paths": [{"whole_spin": "singlet", "tries": 224, "path": "The lowest found. A lower one may exist.", "stages": [{"saddle_between": "the reactants' complex and the products' complex, by descents on the potential, whose saddle is like this one", "imaginary_mode_cm-1": "283i", "enthalpy_over_the_free_reactants_at_298_K_kJ_mol": {"ωB97M-V": 65.8, "PBE0-D3(BJ)": 47.3, "r²SCAN-D4": 41.0, "range": "24.8 kJ/mol, 48% of their mean size", "signs": "agree"}, "of_which_zero_point_kJ_mol": 9.0, "entropy_at_298_K_J_mol_K": -147.0, "parting": ["Pt–C 2.11 Å, order 0.78", "B–H 1.23 Å, order 0.84"], "forming": ["Pt–H 2.08 Å, order 0.09", "B–C 2.42 Å, order 0.19"], "other_bonds_between_the_two": ["Pt–B 2.38 Å, order 0.30"], "charge_on_the_first_reactants_atoms_e": 0.22, "structure_Å": "Pt 0.00 0.00 0.00; C -0.56 -2.01 0.30; H 0.20 -2.78 0.49; H -1.06 -2.29 -0.64; H -1.30 -2.04 1.12; C -2.62 0.53 2.23; H -3.22 1.24 2.83; H -2.18 -0.20 2.92; H -3.31 0.00 1.55; C -1.56 1.25 1.45; C -0.38 1.89 2.03; H -0.08 1.80 3.07; C 0.34 2.49 1.01; H 1.31 2.98 1.11; C -0.34 2.24 -0.24; H -0.11 2.72 -1.19; C -1.60 1.61 0.09; H -2.42 1.41 -0.60; H 1.21 -0.54 -0.80; H -0.62 -0.25 -1.37; B 1.33 -1.20 1.56; H 0.72 -1.63 2.50; H 1.44 0.02 1.50; H 2.23 -1.83 1.08"}], "lowest_complexes_found": [{"what": "the reactants' complex", "enthalpy_over_the_free_reactants_at_298_K_kJ_mol": {"ωB97M-V": -37.6, "PW6B95-D3(BJ)": -46.1, "PBE0-D3(BJ)": -53.9, "r²SCAN-D4": -53.8, "range": "16.3 kJ/mol, 34% of their mean size", "signs": "agree"}, "entropy_at_298_K_J_mol_K": -143.0, "parting": ["Pt–C 2.06 Å, order 0.93", "B–H 1.20 Å, order 0.97"], "forming": ["Pt–H 2.86 Å, order 0.00", "B–C 3.16 Å, order 0.00"], "other_bonds_between_the_two": ["Pt–B 2.57 Å, order 0.24", "H–B 1.50 Å, order 0.29"], "charge_on_the_first_reactants_atoms_e": 0.35}]}], "rates": {"°C": [100, 200, 300, 400], "log10_rate_constant_cm3_per_molecule_and_s": {"ωB97M-V": [-23.3, -21.2, -19.8, -18.8], "PBE0-D3(BJ)": [-20.7, -19.1, -18.1, -17.3], "r²SCAN-D4": [-19.8, -18.4, -17.5, -16.8], "range": [3.5, 2.8, 2.3, 2.0]}, "ωB97M-V_log10_chance_per_collision": [-14.1, -12.0, -10.6, -9.7], "ωB97M-V_limited_at_300_°C_by": "a saddle", "ωB97M-V_tunnelling_factor_at_the_highest_saddle": [1.1, 1.0, 1.0, 1.0]}, "doubts": ["Some of these results are doubtful; see the notes after them."], "notes_on_the_results": {"doubts": ["The singlet saddle didn't converge in PW6B95-D3(BJ)."]}, "run_times": ["search over shapes, conformers and spins, with the learned potential OrbMol-v2, 4 runs (4 to 20 atoms): 12 to 82 s each on 4 vCPUs (AMD EPYC, Intel Xeon).", "ωB97X-D3(BJ) relaxations and vibrations, and single points in four functionals, in PySCF, 2 runs (17 to 20 atoms): 1,344 to 2,024 s each on 8 vCPUs (AMD EPYC).", "ωB97X-D3(BJ) relaxations and vibrations, and single points in four functionals, in PySCF, 2 runs (4 to 7 atoms): 14 to 70 s each on 4 vCPUs (AMD EPYC, Intel Xeon).", "search for a reaction's path, with the learned potential OrbMol-v2, 2 runs (24 atoms): 1,344 to 1,571 s each on 16 vCPUs (AMD EPYC).", "ωB97X-D3(BJ) saddle search and vibrations, and single points in four functionals, in PySCF (24 atoms): 3,783 s on 8 vCPUs (AMD EPYC).", "ωB97X-D3(BJ) relaxation of a complex, its vibrations, and single points in four functionals, in PySCF (24 atoms): 2,730 s on 8 vCPUs (AMD EPYC).", "CCSD(T) in a triple-zeta basis, and MP2 in that and a quadruple-zeta one, in PySCF, 2 runs (17 to 20 atoms): 3,947 to 4,387 s each on 32 vCPUs (AMD EPYC, Intel Xeon).", "CCSD(T) in a triple-zeta basis, and MP2 in that and a quadruple-zeta one, in PySCF, 2 runs (4 to 7 atoms): 5 to 24 s each on 4 vCPUs (AMD EPYC)."]}